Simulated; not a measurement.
{"material": "F-43m GaP(110) on R-3c LaAlO₃(10-14)", "family": "junctions of semiconductors and insulators", "design": {"substrate": "LaAlO3", "film": "GaP", "fit": 1}, "method": "One abrupt interface between two stoichiometric slabs in vacuum, at 0 K, with the film strained to the substrate. Indices are on the axes of each space group's standard setting. Each crystal was relaxed beforehand in r²SCAN+rVV10 in VASP. The learned potential PET-MAD ranked its faces and endings, and with D3 chose the arrangement, and but for magnetic metals and some other magnets set the film's thinning and inner displacements and each slab's far face, which DFT holds as they are. r²SCAN+rVV10 in our DFT code (PAW, 480 eV, dipole correction) relaxed up to 6 Å on each side of the interface, and the same atoms of each slab alone, for up to three pairs of endings. The values are those of the pair with the highest work of separation less the cost of its two cuts, which is the potential's less what the bare slabs gain in DFT. Band edges are those of the unstrained bulk crystals in HSE06, plus any spin–orbit shift from r²SCAN in VASP, lined up by the atoms' potentials in each slab's middle, and followed to the interface along any field there.", "check_against_measurements": {"summary": "The valence offsets were compared with published measurements on 103 pairs, whatever face was measured, and the conduction offsets on 40, many of them derived from measured gaps. They were 0.91 and 0.93 eV off (root mean square). Half of the valence offsets were within 0.38 eV, but 19 missed by over 1 eV, and the worst by 3.9 eV. Sorted afterwards, those with a face that is said to be made neutral by a partly filled plane, or with a warning of a field, did no better than predicting no change, and those with a gap of over 6 eV were about 1.2 eV off. The work and the dipole are unchecked. About a fifth of the library was added after this comparison: most of its magnets, ordered alloys and semimetals, every crystal of over 24 atoms, and those with Pr, Nd or a noble gas.", "properties": {"valence offset": {"bar": "missed, with a mean error in a change of 0.92 eV, against a bar of 0.35 and 1.76 for predicting no change", "least_change_taken_as_resolved": "0.95 eV"}, "conduction offset": {"bar": "missed, with a mean error in a change of 0.70 eV, against a bar of 0.35 and 1.42 for predicting no change", "least_change_taken_as_resolved": "0.95 eV"}}}, "known_limit": "Our DFT code often warns that a k-mesh, which is shifted off Γ, lacks the crystal's symmetry. For 107 bulk crystals with that warning, the HSE06 gaps were within 0.1 eV of VASP's. Its effect on the slabs is untested.", "warnings": ["Nothing tests how far the two crystals would react in time, or whether this interface could be grown. Other faces, endings or oxygen contents can give very different values."], "caution": "Some of these results are doubtful; see the notes after them.", "substrate": {"formula": "LaAlO3", "space_group": "R-3c", "lattice_lengths_A": [5.35, 5.35, 13.066], "face": "(10-14)", "cells_in_the_ending": 1, "outer_planes_before_relaxing": "O₂, La₂Al₂O₂ at 1.4 Å, O₄ at 2.7 Å (the cut goes through a plane of O₄, and leaves it partly filled, with O₂)", "on_the_relaxed_bare_face": "each element's outermost atom lies at a depth of 0.0 Å for O, 0.9 Å for La and 1.1 Å for Al", "hse06_gap_eV": 5.24, "r2scan_rvv10_gap_without_spin_orbit_coupling_eV": 4.34, "spin_orbit_coupling_included": true, "bare_ionisation_energy_eV": 7.46, "bare_electron_affinity_eV": 2.21}, "film": {"formula": "GaP", "space_group": "F-43m", "lattice_lengths_A": [5.434, 5.434, 5.434], "face": "(110)", "cells_in_the_ending": 1, "outer_planes_before_relaxing": "GaP, GaP at 1.9 Å", "on_the_relaxed_bare_face": "each element's outermost atom lies at a depth of 0.0 Å for P and 0.6 Å for Ga", "note": "The lattice lengths are the unstrained crystal's, and the bare levels the strained film's.", "hse06_gap_eV": 2.21, "r2scan_rvv10_gap_without_spin_orbit_coupling_eV": 1.79, "spin_orbit_coupling_included": true, "bare_ionisation_energy_eV": 5.69, "bare_electron_affinity_eV": 3.48}, "fit": "2 cells of GaP(110) on 1 of LaAlO₃(10-14), with [001] along [1-210], in 40.4 Å² and 110 atoms; the film is strained by −1.6% and −1.7% in the plane and +1.0% along its normal", "values": {"valence_offset_eV": 3.46, "conduction_offset_eV": 0.43, "work_of_separation_J_per_m2": 1.58, "shortest_distance_across_A": 1.95, "interface_dipole_eV": 1.7, "alignment": "staggered (type II), with the lower conduction edge in LaAlO₃ and the higher valence edge in GaP"}, "standard_errors": {}, "definitions": {"valence_offset_eV": "The film's valence edge less the substrate's.", "conduction_offset_eV": "The film's conduction edge less the substrate's.", "work_of_separation_J_per_m2": "The energy to part the interface into two relaxed slabs, with the film still strained.", "shortest_distance_across_A": "The shortest distance between an atom of the substrate and one of the film.", "interface_dipole_eV": "How far joining raises the film's levels against the substrate's, from where a common vacuum level puts them."}, "search": ["the learned potential PET-MAD, with D3's dispersion, relaxed 32 placings of 3 pairs of endings, and has a work of separation of 1.64 J/m² for this one", "LaAlO₃ ends, before relaxing and in one cell of its face, in O₂, La₂Al₂O₂ at 1.4 Å, O₄ at 2.7 Å (the cut goes through a plane of O₄, and leaves it partly filled, with O₂)", "GaP ends, before relaxing and in one cell of its face, in GaP, GaP at 1.9 Å"], "other_endings": ["in the same DFT with LaAlO₃ ending in O₂, La₂Al₂O₂ at 1.3 Å, O₄ at 2.6 Å (the cut goes through a plane of O₄, and leaves it partly filled, with O₂), which ranks 0.72 J/m² behind: valence offset +2.61 eV, conduction offset −0.42 eV, dipole +0.76 eV and work of separation 0.70 J/m², with a bare ionisation energy of 7.54 eV for LaAlO₃ and Ga–O nearest across (its joined cell's furthest atom, of Ga, moved 0.57 Å)", "in the same DFT with LaAlO₃ ending in another arrangement of the same planes, which ranks 0.75 J/m² behind: valence offset +2.88 eV, conduction offset −0.15 eV, dipole +0.92 eV and work of separation 0.78 J/m², with a bare ionisation energy of 7.66 eV for LaAlO₃ and Ga–O nearest across (its joined cell's furthest atom, of O, moved 0.73 Å)"], "bonding": "shortest distance across 1.95 Å (Ga–O, the film's atom first); contacts within 1.17 times their covalent radii and 0.7 Å of both atoms' shortest: Ga–O 4.9 per nm² at 1.95–1.97 Å, P–La 4.9 per nm² at 3.06–3.07 Å", "structure": {"cell_A": [[5.35, 0.0, 0.0], [0.0, 7.558, 0.0], [0.0, 0.0, 51.2]], "symbols": "O O La La Al Al O O O O O O La La Al Al O O O O O O La La Al Al O O O O O O La La Al Al O O O O O O La La Al Al O O O O O O La La Al Al O O O O O O La La Al Al O O O O Ga P Ga P Ga P Ga P Ga P Ga P Ga P Ga P Ga P Ga P Ga P Ga P Ga P Ga P Ga P Ga P Ga P Ga P Ga P Ga P", "substrate_atoms": 70, "positions_from_the_learned_potential_A": [[4.33, 3.74, 6.86], [4.32, 7.54, 6.91], [5.27, 5.64, 7.83], [5.29, 1.87, 7.86], [2.84, 3.74, 7.95], [2.82, 7.55, 7.97], [2.6, 5.64, 7.83], [2.48, 1.87, 7.77], [1.25, 7.49, 9.05], [3.93, 3.67, 9.38], [1.31, 3.79, 9.13], [3.87, 0.05, 9.45], [2.65, 1.88, 10.61], [2.65, 5.63, 10.57], [0.01, 7.54, 10.57], [5.34, 3.75, 10.57], [0.13, 1.86, 10.59], [5.26, 5.65, 10.55], [4.01, 3.67, 11.92], [1.43, 7.44, 11.81], [4.12, 0.06, 12.03], [1.33, 3.85, 11.91], [5.35, 5.65, 13.24], [5.35, 1.87, 13.24], [2.67, 3.76, 13.24], [2.67, 7.54, 13.24], [2.83, 5.65, 13.24], [2.52, 1.87, 13.24], [1.26, 7.43, 14.5], [4.09, 3.65, 14.5], [1.41, 3.87, 14.65], [3.94, 0.09, 14.65], [2.67, 1.88, 15.91], [2.67, 5.65, 15.91], [5.35, 7.54, 15.91], [5.35, 3.76, 15.91], [0.15, 1.88, 15.91], [5.2, 5.65, 15.91], [3.94, 3.66, 17.17], [1.41, 7.44, 17.17], [4.09, 0.1, 17.32], [1.26, 3.87, 17.32], [5.35, 5.66, 18.58], [5.35, 1.88, 18.58], [2.67, 3.77, 18.58], [2.67, 7.55, 18.58], [2.83, 5.66, 18.58], [2.52, 1.88, 18.58], [1.34, 7.47, 19.95], [4.11, 3.68, 19.82], [1.44, 3.86, 20.05], [4.0, 0.08, 19.93], [2.68, 1.88, 21.18], [2.67, 5.69, 21.22], [5.33, 7.55, 21.27], [5.34, 3.78, 21.27], [0.13, 1.89, 21.28], [5.25, 5.66, 21.25], [3.87, 3.7, 22.41], [1.17, 7.46, 22.79], [3.95, 0.07, 22.49], [1.1, 3.86, 22.88], [5.18, 5.68, 24.04], [5.24, 1.89, 23.99], [2.69, 3.76, 23.77], [2.71, 0.01, 23.78], [2.73, 5.67, 23.74], [2.5, 1.89, 23.74], [3.96, 3.73, 25.09], [3.95, 0.05, 25.12], [5.33, 1.89, 43.72], [4.18, 0.0, 44.34], [3.04, 0.0, 42.26], [1.68, 1.89, 42.16], [0.35, 1.9, 40.21], [4.34, 0.01, 40.26], [3.04, 0.01, 38.3], [1.69, 1.9, 38.3], [0.37, 1.9, 36.36], [4.36, 0.01, 36.36], [3.04, 0.01, 34.42], [1.69, 1.9, 34.42], [0.37, 1.9, 32.48], [4.36, 0.01, 32.48], [3.04, 0.0, 30.54], [1.68, 1.9, 30.55], [0.38, 1.9, 28.6], [4.37, 0.01, 28.63], [2.95, 0.02, 26.78], [1.55, 1.89, 26.61], [5.33, 5.67, 43.72], [4.18, 3.78, 44.34], [3.04, 3.78, 42.26], [1.68, 5.67, 42.16], [0.35, 5.68, 40.21], [4.34, 3.79, 40.26], [3.04, 3.79, 38.3], [1.69, 5.68, 38.3], [0.37, 5.68, 36.36], [4.36, 3.79, 36.36], [3.04, 3.79, 34.42], [1.69, 5.68, 34.42], [0.37, 5.68, 32.48], [4.36, 3.79, 32.48], [3.04, 3.79, 30.54], [1.68, 5.68, 30.54], [0.38, 5.68, 28.57], [4.37, 3.79, 28.62], [2.95, 3.76, 26.77], [1.59, 5.67, 26.59]], "relaxed_positions_A": [[4.33, 3.74, 6.86], [4.32, 7.54, 6.91], [5.27, 5.64, 7.83], [5.29, 1.87, 7.86], [2.84, 3.74, 7.95], [2.82, 7.55, 7.97], [2.6, 5.64, 7.83], [2.48, 1.87, 7.77], [1.25, 7.49, 9.05], [3.93, 3.67, 9.38], [1.31, 3.79, 9.13], [3.87, 0.05, 9.45], [2.65, 1.88, 10.61], [2.65, 5.63, 10.57], [0.01, 7.54, 10.57], [5.34, 3.75, 10.57], [0.13, 1.86, 10.59], [5.26, 5.65, 10.55], [4.01, 3.67, 11.92], [1.43, 7.44, 11.81], [4.12, 0.06, 12.03], [1.33, 3.85, 11.91], [5.35, 5.65, 13.24], [5.35, 1.87, 13.24], [2.67, 3.76, 13.24], [2.67, 7.54, 13.24], [2.83, 5.65, 13.24], [2.52, 1.87, 13.24], [1.26, 7.43, 14.5], [4.09, 3.65, 14.5], [1.41, 3.87, 14.65], [3.94, 0.09, 14.65], [2.67, 1.88, 15.91], [2.67, 5.65, 15.91], [5.35, 7.54, 15.91], [5.35, 3.76, 15.91], [0.15, 1.88, 15.91], [5.2, 5.65, 15.91], [3.94, 3.66, 17.17], [1.41, 7.44, 17.17], [4.09, 0.1, 17.32], [1.26, 3.87, 17.32], [5.35, 5.66, 18.58], [5.35, 1.88, 18.58], [2.67, 3.77, 18.58], [2.67, 7.55, 18.58], [2.83, 5.66, 18.58], [2.52, 1.88, 18.58], [1.34, 7.46, 19.94], [4.12, 3.67, 19.8], [1.44, 3.86, 20.05], [4.01, 0.09, 19.92], [2.67, 1.88, 21.2], [2.67, 5.69, 21.25], [5.33, 7.55, 21.27], [5.34, 3.78, 21.27], [0.14, 1.89, 21.26], [5.24, 5.66, 21.23], [3.87, 3.7, 22.4], [1.18, 7.46, 22.79], [3.95, 0.08, 22.48], [1.1, 3.87, 22.88], [5.2, 5.68, 24.08], [5.25, 1.89, 24.02], [2.71, 3.77, 23.78], [2.73, 0.01, 23.79], [2.74, 5.67, 23.75], [2.51, 1.89, 23.75], [3.99, 3.73, 25.09], [3.98, 0.05, 25.13], [5.32, 1.89, 43.76], [4.17, -0.0, 44.37], [3.03, 0.0, 42.29], [1.67, 1.89, 42.19], [0.34, 1.89, 40.25], [4.32, 0.01, 40.29], [3.03, 0.01, 38.33], [1.68, 1.9, 38.33], [0.36, 1.9, 36.39], [4.35, 0.01, 36.39], [3.03, 0.01, 34.45], [1.68, 1.9, 34.45], [0.36, 1.9, 32.51], [4.35, 0.01, 32.51], [3.03, 0.0, 30.57], [1.68, 1.9, 30.57], [0.38, 1.9, 28.62], [4.37, 0.01, 28.64], [2.96, 0.02, 26.79], [1.56, 1.89, 26.61], [5.32, 5.67, 43.76], [4.17, 3.78, 44.37], [3.03, 3.78, 42.29], [1.67, 5.67, 42.19], [0.34, 5.67, 40.25], [4.32, 3.78, 40.29], [3.03, 3.78, 38.33], [1.68, 5.67, 38.33], [0.36, 5.67, 36.39], [4.35, 3.79, 36.39], [3.03, 3.78, 34.45], [1.68, 5.67, 34.45], [0.36, 5.67, 32.51], [4.35, 3.79, 32.51], [3.03, 3.79, 30.57], [1.67, 5.67, 30.57], [0.39, 5.67, 28.6], [4.37, 3.79, 28.64], [2.96, 3.76, 26.78], [1.59, 5.67, 26.59]], "largest_force_eV_per_A": 0.037}, "notes_on_the_results": {"warnings": ["LaAlO₃'s bare levels, and so the dipole, are those of its partly filled plane, and may be far from a real surface's. So may the line-up, where the crystals hardly bond."]}, "run_times": ["structure search with the learned potential PET-MAD and D3 (110 atoms): 386 s on 16 vCPUs (Intel Xeon).", "r²SCAN+rVV10 potentials and edges of a bulk crystal in our DFT code, 2 runs (2 to 10 atoms): 3 to 9 s each on 16 vCPUs (AMD EPYC, Intel Xeon).", "HSE06 band edges of a bulk crystal in our DFT code, 2 runs (2 to 10 atoms): 6 to 8 s each on 16 vCPUs (AMD EPYC, Intel Xeon).", "r²SCAN+rVV10 relaxation of a slab in our DFT code, 7 runs (40 to 110 atoms): 14 to 233 s each on 16 vCPUs (AMD EPYC).", "r²SCAN+rVV10 single point of a slab in our DFT code, 7 runs (40 to 110 atoms): 32 to 302 s each on 16 vCPUs (AMD EPYC, Intel Xeon)."]}